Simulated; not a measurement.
{"series": "Thermal ALD from Co(iPr-dad)2 and SiH3N(CH3)2", "what_changes": "the film or its face", "about": "These values are gathered from the members' own records, and the series may have further members that aren't given here. A pair of members is compared in the methods that have both. The methods disagree on it if two put it in opposite orders, each by more than any stated margin, and it's otherwise too close to tell if one is within that margin. Signs are counted likewise. A percentage is null where the mean size is within the margin. Agreement between methods doesn't show that they're right.", "quantities": [{"quantity": "the lowest temperature at which one dose of the precursor by itself leaves a C atom a nm² in broken ligands, in K", "methods_and_checks": ["Our own mean-field simulations of thermal ALD on one face of the film, every 25 °C from 50 to 650 °C, with rate constants from plane-wave DFT: rev-vdW-DF2's structures and vibrations, and each functional's single points. Doses are 10 Pa of the precursor for 2 s and 100 Pa of each co-reactant for 10 s. optB88-vdW is close kin to rev-vdW-DF2, and RPBE has no dispersion, which can give a molecule a false barrier to landing. The model has only the film's own surface and buries free carbon only where a quantity says so, so it can miss the decomposition that ends a real window. It assumes that by-products never return, so that an uphill cycle can run, that a dose of Si or B limits itself, and that just one layer of a compound film can react in a cycle, and mixes freely. It also assumes that H and a co-reactant's own species don't crowd the precursor's, though in DFT's layers they do. Many windows rest on that, so a note gives rev-vdW-DF2's value with shared crowding where it differs. Each cycle has its own list of steps, whose choice can change a carbon-bearing precursor's growth hundreds of times, and decide whether there is any. A full layer can jam, since a step's products need their whole size in it, which can give a false lack of growth. Growth can be very sensitive to those sizes: making one residue 7% smaller cut one cycle's a hundredfold, and giving fragments that differ only in H their own sizes, in place of one, moved some onsets by over 200 K, in several functionals alike. Growth counts as the film's where it's near its composition, the precursor doesn't go on depositing with its residues, and no one foreign solid stays favoured, with over one atom a nm² of its foreign elements on the face, through all the doses (in unlimited growth, the precursor's) of the last cycle, or of most of the last ones where they swing. One usually is after some dose, so a real film may be impure. Growth doesn't count as self-limited where a longer dose of the precursor, or of a co-reactant with Al or Zn, was found to raise the deposit steeply, to several layers. All four functionals put every checked deposition from a halide, a carbonyl or RuO4 too far uphill, by about half of its enthalpy's mean size, so a lack of growth, or etching, may be false even where they agree. This model missed our pass mark against published processes (70% of each outcome right, and temperatures within 50 K, better than guessing their median and 75% in order). So did an earlier version, whose cases guided its changes. It ran at its own doses, on flat faces, and is fitted to no case, but wasn't built blind to any. Growth counted, self-limited or not, at any temperature that the paper tried, unless one foreign solid stayed favoured. The figures are rev-vdW-DF2's. Its new cases are too few for a pass. Of 6 processes that grew the metal, it grew it in 3, but all of those are just old cases with one more dose. In 6 that grew an oxide or a nitride, it grew no metal, but nothing else either. For 7 precursors, its temperatures of decomposition were a mean 219 K from the published ones (42% of the absolute temperature; +162 K with its sign), or 120 K (23%; +40 K) if their carbon can become graphite, against 85 K for guessing their median. Many of the published ones are only upper bounds, and one is disputed. On the old cases, which are no test of the changes, it grew the metal in 19 of the 24 that did (RPBE in 4, and rev-vdW-DF2 in 2 if every adsorbate crowds every other), and wrongly in 3 of the 11 that didn't. It was off by 78 K (16%; +58 K) in 18 lowest reported temperatures of growth, against 47 K for guessing, and by 267 K (50%; +255 K) in 8 of decomposition, or 126 K (24%; +37 K) with graphite, against 86 K. Temperatures outside 50 to 650 °C count as those ends, and without graphite 9 of the 15 precursors didn't decompose below 650 °C. Most of the processes that grew the metal burn the ligands of Ru, Rh or Ir, and none confirms the model's growth from a chloride, or of a silicide or an aluminide. The model also missed our pass mark on published processes for Co, Cu, Ni, Pt, W and four nitrides, with no silicide or aluminide among them. They were listed beforehand, but the model was then changed after runs on closely related cycles, and a few weren't calculated. In rev-vdW-DF2 it grew the metal in 13 of 15 that did (7 if every adsorbate crowds every other, and 4 in RPBE), though two of those were only a Cu precursor's own decomposition. The count stayed at 13 until more of nitrogen's steps were added, which made it 14, but that came after these results had been seen, so the gain is no test. It grew the metal in just 2 of 12 more that had been set aside as poorer tests. It grew a conducting nitride in 2 of 10 that did, and only from 450 °C. Of 28 that gave an oxide, another nitride or nothing, it wrongly grew the conductor in 11 (4 with that crowding), and nothing in 14. With O₂ or O₃ as the only co-reactant, all 12 processes of Co, Cu, Ni and W really gave oxides, but it gave the metal in 7. It was off by a mean 122 K (23% of the absolute temperature; +89 K with its sign) in 11 lowest reported temperatures of growth, most of all on the nitrides, against 79 K for guessing their median. In 11 temperatures of decomposition, many only bounds and none on Cu or Ni, it was off by 264 K (51%; +264 K), or 135 K (26%; +84 K) with graphite, against 66 K. Those figures count as 650 °C the 2 that didn't grow below that, and the 7 that didn't decompose (1 with graphite)."], "members": [{"member": "CoSi(100)", "note": "None up to 923 K in RPBE. Perhaps lower in rev-vdW-DF2, r²SCAN+rVV10 and optB88-vdW. At 525 to 550 °C in optB88-vdW the deposit rises in step with the precursor's dose, though the precursor alone deposits almost nothing. That run has only the shared steps, and may crowd the precursor's own O, N or Si differently, so either result may be false. The precursor's carbon has no sink in the model's main runs, so any that stays shuts the face, and limits the growth by assumption. A lack of deposition by the precursor alone, or a window's upper end, is therefore no sign that it's stable. In the other limit, if its carbon can also become graphite with no barrier, which may be too easy, the precursor alone first goes on depositing at 275 °C in rev-vdW-DF2. Only bare C atoms and chains become graphite, so any other fragments can jam the face, and delay that by over 100 K.", "rev-vdW-DF2": 323.0, "r²SCAN+rVV10": 323.0, "optB88-vdW": 323.0}, {"member": "CoSi₂(110)", "note": "None up to 923 K in RPBE. Perhaps lower in rev-vdW-DF2, r²SCAN+rVV10 and optB88-vdW. The precursor's carbon has no sink in the model's main runs, so any that stays shuts the face, and limits the growth by assumption. A lack of deposition by the precursor alone, or a window's upper end, is therefore no sign that it's stable. In the other limit, if its carbon can also become graphite with no barrier, which may be too easy, the precursor alone first goes on depositing at 500 °C in rev-vdW-DF2. Only bare C atoms and chains become graphite, so any other fragments can jam the face, and delay that by over 100 K.", "rev-vdW-DF2": 323.0, "r²SCAN+rVV10": 323.0, "optB88-vdW": 323.0}, {"member": "CoSi₂(111)", "note": "None up to 923 K in RPBE. Perhaps lower in rev-vdW-DF2, r²SCAN+rVV10 and optB88-vdW. Any metal from the precursor by itself grows at this compound face's rates, though it would soon cover the face, so such growth may be false. The precursor's carbon has no sink in the model's main runs, so any that stays shuts the face, and limits the growth by assumption. A lack of deposition by the precursor alone, or a window's upper end, is therefore no sign that it's stable. In the other limit, if its carbon can also become graphite with no barrier, which may be too easy, the precursor alone still stops up to 650 °C in rev-vdW-DF2. Other residues, or fragments that don't reach bare C, can still shut the face, so that is no sign of stability either.", "rev-vdW-DF2": 323.0, "r²SCAN+rVV10": 323.0, "optB88-vdW": 323.0}], "agreement": {"margin": 25.0, "all methods": {"on_each_member's_sign": {"agree": 3, "disagree": 0}, "on_each_pair's_order": {"agree": 0, "disagree": 0, "too_close_to_tell": 3}}, "r²SCAN+rVV10 against rev-vdW-DF2": {"on_each_member's_sign": {"agree": 3, "disagree": 0}, "on_each_pair's_order": {"agree": 0, "disagree": 0, "too_close_to_tell": 3}, "mean_difference": 0.0, "mean_absolute_difference_as_percent_of_the_mean_size": 0.0, "mean_absolute_difference_in_changes_between_members_as_percent_of_their_mean_size": null}, "optB88-vdW against rev-vdW-DF2": {"on_each_member's_sign": {"agree": 3, "disagree": 0}, "on_each_pair's_order": {"agree": 0, "disagree": 0, "too_close_to_tell": 3}, "mean_difference": 0.0, "mean_absolute_difference_as_percent_of_the_mean_size": 0.0, "mean_absolute_difference_in_changes_between_members_as_percent_of_their_mean_size": null}}}, {"quantity": "the lowest temperature at which the precursor by itself goes on depositing if its carbon can also become graphite with no barrier, in K", "methods_and_checks": ["Our own mean-field simulations of thermal ALD on one face of the film, every 25 °C from 50 to 650 °C, with rate constants from plane-wave DFT: rev-vdW-DF2's structures and vibrations, and each functional's single points. Doses are 10 Pa of the precursor for 2 s and 100 Pa of each co-reactant for 10 s. optB88-vdW is close kin to rev-vdW-DF2, and RPBE has no dispersion, which can give a molecule a false barrier to landing. The model has only the film's own surface and buries free carbon only where a quantity says so, so it can miss the decomposition that ends a real window. It assumes that by-products never return, so that an uphill cycle can run, that a dose of Si or B limits itself, and that just one layer of a compound film can react in a cycle, and mixes freely. It also assumes that H and a co-reactant's own species don't crowd the precursor's, though in DFT's layers they do. Many windows rest on that, so a note gives rev-vdW-DF2's value with shared crowding where it differs. Each cycle has its own list of steps, whose choice can change a carbon-bearing precursor's growth hundreds of times, and decide whether there is any. A full layer can jam, since a step's products need their whole size in it, which can give a false lack of growth. Growth can be very sensitive to those sizes: making one residue 7% smaller cut one cycle's a hundredfold, and giving fragments that differ only in H their own sizes, in place of one, moved some onsets by over 200 K, in several functionals alike. Growth counts as the film's where it's near its composition, the precursor doesn't go on depositing with its residues, and no one foreign solid stays favoured, with over one atom a nm² of its foreign elements on the face, through all the doses (in unlimited growth, the precursor's) of the last cycle, or of most of the last ones where they swing. One usually is after some dose, so a real film may be impure. Growth doesn't count as self-limited where a longer dose of the precursor, or of a co-reactant with Al or Zn, was found to raise the deposit steeply, to several layers. All four functionals put every checked deposition from a halide, a carbonyl or RuO4 too far uphill, by about half of its enthalpy's mean size, so a lack of growth, or etching, may be false even where they agree. This model missed our pass mark against published processes (70% of each outcome right, and temperatures within 50 K, better than guessing their median and 75% in order). So did an earlier version, whose cases guided its changes. It ran at its own doses, on flat faces, and is fitted to no case, but wasn't built blind to any. Growth counted, self-limited or not, at any temperature that the paper tried, unless one foreign solid stayed favoured. The figures are rev-vdW-DF2's. Its new cases are too few for a pass. Of 6 processes that grew the metal, it grew it in 3, but all of those are just old cases with one more dose. In 6 that grew an oxide or a nitride, it grew no metal, but nothing else either. For 7 precursors, its temperatures of decomposition were a mean 219 K from the published ones (42% of the absolute temperature; +162 K with its sign), or 120 K (23%; +40 K) if their carbon can become graphite, against 85 K for guessing their median. Many of the published ones are only upper bounds, and one is disputed. On the old cases, which are no test of the changes, it grew the metal in 19 of the 24 that did (RPBE in 4, and rev-vdW-DF2 in 2 if every adsorbate crowds every other), and wrongly in 3 of the 11 that didn't. It was off by 78 K (16%; +58 K) in 18 lowest reported temperatures of growth, against 47 K for guessing, and by 267 K (50%; +255 K) in 8 of decomposition, or 126 K (24%; +37 K) with graphite, against 86 K. Temperatures outside 50 to 650 °C count as those ends, and without graphite 9 of the 15 precursors didn't decompose below 650 °C. Most of the processes that grew the metal burn the ligands of Ru, Rh or Ir, and none confirms the model's growth from a chloride, or of a silicide or an aluminide. The model also missed our pass mark on published processes for Co, Cu, Ni, Pt, W and four nitrides, with no silicide or aluminide among them. They were listed beforehand, but the model was then changed after runs on closely related cycles, and a few weren't calculated. In rev-vdW-DF2 it grew the metal in 13 of 15 that did (7 if every adsorbate crowds every other, and 4 in RPBE), though two of those were only a Cu precursor's own decomposition. The count stayed at 13 until more of nitrogen's steps were added, which made it 14, but that came after these results had been seen, so the gain is no test. It grew the metal in just 2 of 12 more that had been set aside as poorer tests. It grew a conducting nitride in 2 of 10 that did, and only from 450 °C. Of 28 that gave an oxide, another nitride or nothing, it wrongly grew the conductor in 11 (4 with that crowding), and nothing in 14. With O₂ or O₃ as the only co-reactant, all 12 processes of Co, Cu, Ni and W really gave oxides, but it gave the metal in 7. It was off by a mean 122 K (23% of the absolute temperature; +89 K with its sign) in 11 lowest reported temperatures of growth, most of all on the nitrides, against 79 K for guessing their median. In 11 temperatures of decomposition, many only bounds and none on Cu or Ni, it was off by 264 K (51%; +264 K), or 135 K (26%; +84 K) with graphite, against 66 K. Those figures count as 650 °C the 2 that didn't grow below that, and the 7 that didn't decompose (1 with graphite)."], "members": [{"member": "CoSi(100)", "note": "No temperature can be given in RPBE. At 525 to 550 °C in optB88-vdW the deposit rises in step with the precursor's dose, though the precursor alone deposits almost nothing. That run has only the shared steps, and may crowd the precursor's own O, N or Si differently, so either result may be false. The precursor's carbon has no sink in the model's main runs, so any that stays shuts the face, and limits the growth by assumption. A lack of deposition by the precursor alone, or a window's upper end, is therefore no sign that it's stable. In the other limit, if its carbon can also become graphite with no barrier, which may be too easy, the precursor alone first goes on depositing at 275 °C in rev-vdW-DF2. Only bare C atoms and chains become graphite, so any other fragments can jam the face, and delay that by over 100 K.", "rev-vdW-DF2": 548.0, "r²SCAN+rVV10": 573.0, "optB88-vdW": 573.0}, {"member": "CoSi₂(110)", "note": "No temperature can be given in RPBE. With shared crowding, none. The precursor's carbon has no sink in the model's main runs, so any that stays shuts the face, and limits the growth by assumption. A lack of deposition by the precursor alone, or a window's upper end, is therefore no sign that it's stable. In the other limit, if its carbon can also become graphite with no barrier, which may be too easy, the precursor alone first goes on depositing at 500 °C in rev-vdW-DF2. Only bare C atoms and chains become graphite, so any other fragments can jam the face, and delay that by over 100 K.", "rev-vdW-DF2": 773.0, "r²SCAN+rVV10": 848.0, "optB88-vdW": 773.0}, {"member": "CoSi₂(111)", "note": "No temperature can be given in rev-vdW-DF2, r²SCAN+rVV10 and RPBE. Any metal from the precursor by itself grows at this compound face's rates, though it would soon cover the face, so such growth may be false. The precursor's carbon has no sink in the model's main runs, so any that stays shuts the face, and limits the growth by assumption. A lack of deposition by the precursor alone, or a window's upper end, is therefore no sign that it's stable. In the other limit, if its carbon can also become graphite with no barrier, which may be too easy, the precursor alone still stops up to 650 °C in rev-vdW-DF2. Other residues, or fragments that don't reach bare C, can still shut the face, so that is no sign of stability either.", "optB88-vdW": 873.0}], "agreement": {"margin": 25.0, "all methods": {"on_each_member's_sign": {"agree": 2, "disagree": 0}, "on_each_pair's_order": {"agree": 1, "disagree": 0}}, "rev-vdW-DF2 against optB88-vdW": {"on_each_member's_sign": {"agree": 2, "disagree": 0}, "on_each_pair's_order": {"agree": 1, "disagree": 0}, "mean_difference": -12.5, "mean_absolute_difference_as_percent_of_the_mean_size": 1.9, "mean_absolute_difference_in_changes_between_members_as_percent_of_their_mean_size": 12.5}, "r²SCAN+rVV10 against optB88-vdW": {"on_each_member's_sign": {"agree": 2, "disagree": 0}, "on_each_pair's_order": {"agree": 1, "disagree": 0}, "mean_difference": 37.5, "mean_absolute_difference_as_percent_of_the_mean_size": 5.6, "mean_absolute_difference_in_changes_between_members_as_percent_of_their_mean_size": 37.5}}}, {"quantity": "the width of the film's window of self-limited growth up to 400 °C, in K (25 for each temperature in it)", "methods_and_checks": ["Our own mean-field simulations of thermal ALD on one face of the film, every 25 °C from 50 to 650 °C, with rate constants from plane-wave DFT: rev-vdW-DF2's structures and vibrations, and each functional's single points. Doses are 10 Pa of the precursor for 2 s and 100 Pa of each co-reactant for 10 s. optB88-vdW is close kin to rev-vdW-DF2, and RPBE has no dispersion, which can give a molecule a false barrier to landing. The model has only the film's own surface and buries free carbon only where a quantity says so, so it can miss the decomposition that ends a real window. It assumes that by-products never return, so that an uphill cycle can run, that a dose of Si or B limits itself, and that just one layer of a compound film can react in a cycle, and mixes freely. It also assumes that H and a co-reactant's own species don't crowd the precursor's, though in DFT's layers they do. Many windows rest on that, so a note gives rev-vdW-DF2's value with shared crowding where it differs. Each cycle has its own list of steps, whose choice can change a carbon-bearing precursor's growth hundreds of times, and decide whether there is any. A full layer can jam, since a step's products need their whole size in it, which can give a false lack of growth. Growth can be very sensitive to those sizes: making one residue 7% smaller cut one cycle's a hundredfold, and giving fragments that differ only in H their own sizes, in place of one, moved some onsets by over 200 K, in several functionals alike. Growth counts as the film's where it's near its composition, the precursor doesn't go on depositing with its residues, and no one foreign solid stays favoured, with over one atom a nm² of its foreign elements on the face, through all the doses (in unlimited growth, the precursor's) of the last cycle, or of most of the last ones where they swing. One usually is after some dose, so a real film may be impure. Growth doesn't count as self-limited where a longer dose of the precursor, or of a co-reactant with Al or Zn, was found to raise the deposit steeply, to several layers. All four functionals put every checked deposition from a halide, a carbonyl or RuO4 too far uphill, by about half of its enthalpy's mean size, so a lack of growth, or etching, may be false even where they agree. This model missed our pass mark against published processes (70% of each outcome right, and temperatures within 50 K, better than guessing their median and 75% in order). So did an earlier version, whose cases guided its changes. It ran at its own doses, on flat faces, and is fitted to no case, but wasn't built blind to any. Growth counted, self-limited or not, at any temperature that the paper tried, unless one foreign solid stayed favoured. The figures are rev-vdW-DF2's. Its new cases are too few for a pass. Of 6 processes that grew the metal, it grew it in 3, but all of those are just old cases with one more dose. In 6 that grew an oxide or a nitride, it grew no metal, but nothing else either. For 7 precursors, its temperatures of decomposition were a mean 219 K from the published ones (42% of the absolute temperature; +162 K with its sign), or 120 K (23%; +40 K) if their carbon can become graphite, against 85 K for guessing their median. Many of the published ones are only upper bounds, and one is disputed. On the old cases, which are no test of the changes, it grew the metal in 19 of the 24 that did (RPBE in 4, and rev-vdW-DF2 in 2 if every adsorbate crowds every other), and wrongly in 3 of the 11 that didn't. It was off by 78 K (16%; +58 K) in 18 lowest reported temperatures of growth, against 47 K for guessing, and by 267 K (50%; +255 K) in 8 of decomposition, or 126 K (24%; +37 K) with graphite, against 86 K. Temperatures outside 50 to 650 °C count as those ends, and without graphite 9 of the 15 precursors didn't decompose below 650 °C. Most of the processes that grew the metal burn the ligands of Ru, Rh or Ir, and none confirms the model's growth from a chloride, or of a silicide or an aluminide. The model also missed our pass mark on published processes for Co, Cu, Ni, Pt, W and four nitrides, with no silicide or aluminide among them. They were listed beforehand, but the model was then changed after runs on closely related cycles, and a few weren't calculated. In rev-vdW-DF2 it grew the metal in 13 of 15 that did (7 if every adsorbate crowds every other, and 4 in RPBE), though two of those were only a Cu precursor's own decomposition. The count stayed at 13 until more of nitrogen's steps were added, which made it 14, but that came after these results had been seen, so the gain is no test. It grew the metal in just 2 of 12 more that had been set aside as poorer tests. It grew a conducting nitride in 2 of 10 that did, and only from 450 °C. Of 28 that gave an oxide, another nitride or nothing, it wrongly grew the conductor in 11 (4 with that crowding), and nothing in 14. With O₂ or O₃ as the only co-reactant, all 12 processes of Co, Cu, Ni and W really gave oxides, but it gave the metal in 7. It was off by a mean 122 K (23% of the absolute temperature; +89 K with its sign) in 11 lowest reported temperatures of growth, most of all on the nitrides, against 79 K for guessing their median. In 11 temperatures of decomposition, many only bounds and none on Cu or Ni, it was off by 264 K (51%; +264 K), or 135 K (26%; +84 K) with graphite, against 66 K. Those figures count as 650 °C the 2 that didn't grow below that, and the 7 that didn't decompose (1 with graphite)."], "members": [{"member": "CoSi(100)", "note": "At 525 to 550 °C in optB88-vdW the deposit rises in step with the precursor's dose, though the precursor alone deposits almost nothing. That run has only the shared steps, and may crowd the precursor's own O, N or Si differently, so either result may be false. The precursor's carbon has no sink in the model's main runs, so any that stays shuts the face, and limits the growth by assumption. A lack of deposition by the precursor alone, or a window's upper end, is therefore no sign that it's stable. In the other limit, if its carbon can also become graphite with no barrier, which may be too easy, the precursor alone first goes on depositing at 275 °C in rev-vdW-DF2. Only bare C atoms and chains become graphite, so any other fragments can jam the face, and delay that by over 100 K. Growth counts as self-limited at 575 to 600 °C in optB88-vdW, but may not be saturated, since at up to 100 K less the deposit rises steeply with a longer dose.", "rev-vdW-DF2": 0.0, "r²SCAN+rVV10": 0.0, "optB88-vdW": 0.0, "RPBE": 0.0}, {"member": "CoSi₂(110)", "note": "The precursor's carbon has no sink in the model's main runs, so any that stays shuts the face, and limits the growth by assumption. A lack of deposition by the precursor alone, or a window's upper end, is therefore no sign that it's stable. In the other limit, if its carbon can also become graphite with no barrier, which may be too easy, the precursor alone first goes on depositing at 500 °C in rev-vdW-DF2. Only bare C atoms and chains become graphite, so any other fragments can jam the face, and delay that by over 100 K.", "rev-vdW-DF2": 0.0, "r²SCAN+rVV10": 0.0, "optB88-vdW": 0.0, "RPBE": 0.0}, {"member": "CoSi₂(111)", "note": "Any metal from the precursor by itself grows at this compound face's rates, though it would soon cover the face, so such growth may be false. The precursor's carbon has no sink in the model's main runs, so any that stays shuts the face, and limits the growth by assumption. A lack of deposition by the precursor alone, or a window's upper end, is therefore no sign that it's stable. In the other limit, if its carbon can also become graphite with no barrier, which may be too easy, the precursor alone still stops up to 650 °C in rev-vdW-DF2. Other residues, or fragments that don't reach bare C, can still shut the face, so that is no sign of stability either.", "rev-vdW-DF2": 0.0, "r²SCAN+rVV10": 0.0, "optB88-vdW": 0.0, "RPBE": 0.0}], "agreement": {"margin": 25.0, "all methods but RPBE": {"on_each_member's_sign": {"agree": 0, "disagree": 0, "too_close_to_tell": 3}, "on_each_pair's_order": {"agree": 0, "disagree": 0, "too_close_to_tell": 3}}, "all methods": {"on_each_member's_sign": {"agree": 0, "disagree": 0, "too_close_to_tell": 3}, "on_each_pair's_order": {"agree": 0, "disagree": 0, "too_close_to_tell": 3}}, "r²SCAN+rVV10 against rev-vdW-DF2": {"on_each_member's_sign": {"agree": 0, "disagree": 0, "too_close_to_tell": 3}, "on_each_pair's_order": {"agree": 0, "disagree": 0, "too_close_to_tell": 3}, "mean_difference": 0.0, "mean_absolute_difference_as_percent_of_the_mean_size": null, "mean_absolute_difference_in_changes_between_members_as_percent_of_their_mean_size": null}, "optB88-vdW against rev-vdW-DF2": {"on_each_member's_sign": {"agree": 0, "disagree": 0, "too_close_to_tell": 3}, "on_each_pair's_order": {"agree": 0, "disagree": 0, "too_close_to_tell": 3}, "mean_difference": 0.0, "mean_absolute_difference_as_percent_of_the_mean_size": null, "mean_absolute_difference_in_changes_between_members_as_percent_of_their_mean_size": null}, "RPBE against rev-vdW-DF2": {"on_each_member's_sign": {"agree": 0, "disagree": 0, "too_close_to_tell": 3}, "on_each_pair's_order": {"agree": 0, "disagree": 0, "too_close_to_tell": 3}, "mean_difference": 0.0, "mean_absolute_difference_as_percent_of_the_mean_size": null, "mean_absolute_difference_in_changes_between_members_as_percent_of_their_mean_size": null}}}]}